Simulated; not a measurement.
{"material": "Pm-3m TiTc(110) on Fm-3m K₂SiF₆(110)", "family": "metals on semiconductors and insulators", "design": {"substrate": "K2SiF6", "film": "TiTc", "fit": 1}, "method": "One abrupt interface between two stoichiometric slabs in vacuum, at 0 K, with the film strained to the substrate. Indices are on the axes of each space group's standard setting. Each crystal was relaxed beforehand in r²SCAN+rVV10 in VASP. The learned potential PET-MAD ranked its faces and endings, and with D3 chose the arrangement, and but for magnetic metals and some other magnets set the film's thinning and inner displacements and each slab's far face, which DFT holds as they are. r²SCAN+rVV10 in our DFT code (PAW, 480 eV, dipole correction) relaxed up to 6 Å on each side of the interface, and the same atoms of each slab alone, for up to three pairs of endings. The values are those of the pair with the highest work of separation less the cost of its two cuts, which is the potential's less what the bare slabs gain in DFT. Band edges are those of the unstrained bulk crystals in HSE06, plus any spin–orbit shift from r²SCAN in VASP, lined up by the atoms' potentials in each slab's middle, and followed to the interface along any field there.", "check_against_measurements": {"summary": "The barriers were compared with published measurements on 249 pairs, whatever face was measured and with a pair's two barriers related by its measured gap, and were 0.45 eV off for electrons and 0.53 for holes (root mean square), with the largest misses on wide gaps. Their differences between two substrates under one metal beat predicting none, though for electrons only narrowly without the gaps of over 5 eV, but those between two metals on one substrate didn't: they were 0.44 eV off against 0.38, though 70% of those measured at 0.2 eV or more had the right sign. The works were compared with those of 62 pairs, mostly from liquid drops on ceramics or glass and then raised by 28% (the median by which the solid metals' calculated surface energies exceed their liquids' measured surface tensions), and were 0.76 J/m² too high on average, most of all on nitrides, SiC and diamond, and their differences were worse than predicting none (1.04 against 0.54 J/m²). The dipole is unchecked. Where two metals' barriers were calculated to differ by 0.65 eV or more, the measured difference was typically a third of that, so a ranking of metals is the calculation's, and may not hold in real contacts. The 25 electron barriers that were calculated at 0.6 eV or less, with 1.5 eV or more for holes, were 0.5 eV too low on average. About a fifth of the library was added after this comparison: most of its magnets, ordered alloys and semimetals, every crystal of over 24 atoms, and those with Pr, Nd or a noble gas. Eleven electron barriers with those metals, seven of them Cr's, were then 0.77 eV off, or 0.43 without Cr on BN, which was 2.2 eV too low. Three more were stopped unfinished.", "properties": {"electron barrier": {"bar": "missed, with an error in a change of substrate of 0.63 eV, against a bar of 0.40 and 1.31 for predicting no change", "least_change_taken_as_resolved": "0.65 eV"}, "hole barrier": {"bar": "missed, with an error in a change of substrate of 0.80 eV, against a bar of 0.40 and 1.71 for predicting no change", "least_change_taken_as_resolved": "0.8 eV"}}, "failed": {"a barrier's change between two metals on one substrate": "an error of 0.44 eV, against a bar of 0.40 and 0.38 for predicting no change", "work of separation": "an error in a change of 1.04 J/m², against a bar of 0.45 and 0.54 for predicting no change"}}, "known_limit": "Against measurements of liquid metals on crystals with a gap, this method's works of separation did worse than predicting no change. They are those of ideal, clean faces, and can be many times the measured ones, above all on diamond, SiC and nitrides. Our DFT code often warns that a k-mesh, which is shifted off Γ, lacks the crystal's symmetry. For 107 bulk crystals with that warning, the HSE06 gaps were within 0.1 eV of VASP's. Its effect on the slabs is untested.", "warnings": ["Nothing tests how far the two crystals would react in time, or whether this interface could be grown. Other faces, endings or oxygen contents can give very different values."], "substrate": {"formula": "K2SiF6", "space_group": "Fm-3m", "lattice_lengths_A": [7.905, 7.905, 7.905], "face": "(110)", "cells_in_the_ending": 1, "outer_planes_before_relaxing": "F₂, K₂SiF₂ at 1.2 Å, F₂ at 2.4 Å, F₂ at 2.8 Å", "on_the_relaxed_bare_face": "each element's outermost atom lies at a depth of 0.0 Å for F, 1.1 Å for Si and 1.2 Å for K", "hse06_gap_eV": 10.2, "r2scan_rvv10_gap_without_spin_orbit_coupling_eV": 8.76, "spin_orbit_coupling_included": false, "bare_ionisation_energy_eV": 10.39, "bare_electron_affinity_eV": 0.18}, "film": {"formula": "TiTc", "space_group": "Pm-3m", "lattice_lengths_A": [3.088, 3.088, 3.088], "face": "(110)", "cells_in_the_ending": 1, "outer_planes_before_relaxing": "TiTc, TiTc at 2.2 Å", "on_the_relaxed_bare_face": "each element's outermost atom lies at a depth of 0.0 Å for Tc and 0.1 Å for Ti", "note": "The lattice lengths are the unstrained crystal's, and the bare levels the strained film's.", "bare_work_function_eV": 4.49}, "fit": "3 cells of TiTc(110) on 1 of K₂SiF₆(110), with [1-11] along [1-10], in 44.2 Å² and 99 atoms; the film is strained by +4.5% and +4.5% in the plane and −4.6% along its normal", "values": {"electron_barrier_eV": 2.86, "hole_barrier_eV": 7.35, "work_of_separation_J_per_m2": 0.47, "shortest_distance_across_A": 2.41, "interface_dipole_eV": 1.45}, "standard_errors": {}, "definitions": {"electron_barrier_eV": "The substrate's conduction edge less the Fermi level.", "hole_barrier_eV": "The Fermi level less the substrate's valence edge.", "work_of_separation_J_per_m2": "The energy to part the interface into two relaxed slabs, with the film still strained.", "shortest_distance_across_A": "The shortest distance between an atom of the substrate and one of the film.", "interface_dipole_eV": "How far joining raises the film's levels against the substrate's, from where a common vacuum level puts them."}, "search": ["the learned potential PET-MAD, with D3's dispersion, relaxed 32 placings, and has a work of separation of 0.64 J/m² for this one", "K₂SiF₆ ends, before relaxing and in one cell of its face, in F₂, K₂SiF₂ at 1.2 Å, F₂ at 2.4 Å, F₂ at 2.8 Å", "TiTc ends, before relaxing and in one cell of its face, in TiTc, TiTc at 2.2 Å"], "other_endings": [], "bonding": "shortest distance across 2.41 Å (Ti–F, the film's atom first); contacts within 1.17 times their covalent radii and 0.7 Å of both atoms' shortest: Ti–F 2.3 per nm² at 2.41 Å, Tc–K 2.3 per nm² at 3.49 Å, Ti–K 4.5 per nm² at 3.89–4.02 Å", "structure": {"cell_A": [[5.589, 0.0, 0.0], [0.0, 7.905, 0.0], [0.0, 0.0, 44.8]], "symbols": "F F K K Si F F F F F F K K Si F F F F F F K K Si F F F F F F K K Si F F F F F F K K Si F F F F F F K K Si F F F F F F K K Si F F F F Ti Tc Ti Tc Ti Tc Ti Tc Ti Tc Ti Tc Ti Tc Ti Tc Ti Tc Ti Tc Ti Tc Ti Tc Ti Tc Ti Tc Ti Tc Ti Tc Ti Tc Ti Tc", "substrate_atoms": 63, "positions_from_the_learned_potential_A": [[4.36, 0.01, 6.61], [1.22, 0.01, 6.61], [2.79, 1.87, 7.82], [2.79, 6.04, 7.82], [5.59, 0.0, 7.75], [5.59, 6.21, 7.8], [5.58, 1.7, 7.8], [1.19, 0.0, 8.99], [4.4, 0.0, 8.99], [1.6, 3.95, 9.34], [3.98, 3.95, 9.34], [5.59, 5.96, 10.59], [5.59, 1.95, 10.59], [2.79, 3.95, 10.56], [2.79, 2.26, 10.56], [2.79, 5.65, 10.56], [3.99, 3.95, 11.75], [1.59, 3.95, 11.75], [4.39, 0.0, 12.23], [1.2, 0.0, 12.23], [2.79, 1.98, 13.43], [2.79, 5.93, 13.43], [0.0, 0.0, 13.43], [5.59, 6.21, 13.43], [5.59, 1.7, 13.43], [1.2, 0.0, 14.63], [4.39, 0.0, 14.63], [1.59, 3.95, 15.02], [4.0, 3.95, 15.02], [0.0, 5.93, 16.23], [5.59, 1.98, 16.23], [2.79, 3.95, 16.23], [2.79, 2.25, 16.23], [2.79, 5.65, 16.23], [4.0, 3.95, 17.43], [1.59, 3.95, 17.43], [4.39, 0.0, 17.82], [1.2, 0.0, 17.82], [2.79, 1.98, 19.02], [2.79, 5.93, 19.02], [0.0, 0.0, 19.02], [0.0, 6.21, 19.02], [0.0, 1.7, 19.02], [1.2, 0.0, 20.22], [4.39, 0.0, 20.22], [1.59, 3.95, 20.73], [4.0, 3.96, 20.73], [5.59, 5.94, 21.78], [5.59, 1.96, 21.78], [2.79, 3.95, 21.91], [2.8, 2.26, 21.93], [2.78, 5.65, 21.93], [3.99, 3.95, 23.14], [1.59, 3.95, 23.13], [4.36, 7.9, 23.55], [1.2, 0.09, 23.56], [2.79, 2.01, 24.65], [2.79, 5.91, 24.62], [5.57, 7.9, 24.71], [0.06, 6.23, 24.68], [5.49, 1.67, 24.81], [1.15, 0.05, 25.98], [4.36, 7.76, 25.96], [2.61, 0.05, 38.16], [1.68, 2.69, 38.19], [0.75, 1.37, 36.2], [3.54, 1.37, 36.2], [2.61, 0.05, 34.11], [1.68, 2.69, 34.11], [0.74, 1.37, 32.04], [3.55, 1.37, 32.04], [2.61, 0.05, 29.97], [1.66, 2.69, 29.94], [0.84, 1.39, 27.93], [3.48, 1.46, 27.99], [4.47, 2.69, 38.16], [3.54, 5.32, 38.19], [2.61, 4.01, 36.2], [5.4, 4.01, 36.2], [4.47, 2.69, 34.11], [3.54, 5.32, 34.11], [2.61, 4.01, 32.05], [5.41, 4.01, 32.05], [4.48, 2.69, 29.95], [3.55, 5.33, 29.95], [2.6, 4.01, 28.02], [5.36, 4.01, 27.94], [0.75, 5.32, 38.16], [5.41, 0.05, 38.19], [4.47, 6.64, 36.2], [1.68, 6.64, 36.2], [0.74, 5.32, 34.11], [5.41, 0.05, 34.11], [4.47, 6.64, 32.04], [1.67, 6.64, 32.04], [0.73, 5.33, 29.95], [5.41, 0.05, 29.88], [4.4, 6.64, 27.93], [1.79, 6.57, 27.98]], "relaxed_positions_A": [[4.36, 0.01, 6.61], [1.22, 0.01, 6.61], [2.79, 1.87, 7.82], [2.79, 6.04, 7.82], [5.59, 0.0, 7.75], [5.59, 6.21, 7.8], [5.58, 1.7, 7.8], [1.19, 0.0, 8.99], [4.4, 0.0, 8.99], [1.6, 3.95, 9.34], [3.98, 3.95, 9.34], [5.59, 5.96, 10.59], [5.59, 1.95, 10.59], [2.79, 3.95, 10.56], [2.79, 2.26, 10.56], [2.79, 5.65, 10.56], [3.99, 3.95, 11.75], [1.59, 3.95, 11.75], [4.39, 0.0, 12.23], [1.2, 0.0, 12.23], [2.79, 1.98, 13.43], [2.79, 5.93, 13.43], [0.0, 0.0, 13.43], [5.59, 6.21, 13.43], [5.59, 1.7, 13.43], [1.2, 0.0, 14.63], [4.39, 0.0, 14.63], [1.59, 3.95, 15.02], [4.0, 3.95, 15.02], [0.0, 5.93, 16.23], [5.59, 1.98, 16.23], [2.79, 3.95, 16.23], [2.79, 2.25, 16.23], [2.79, 5.65, 16.23], [4.0, 3.95, 17.43], [1.59, 3.95, 17.43], [4.39, 0.0, 17.82], [1.2, 0.0, 17.82], [2.79, 1.98, 19.02], [2.79, 5.93, 19.02], [0.0, 0.0, 19.02], [0.0, 6.21, 19.02], [0.0, 1.7, 19.02], [1.2, 0.0, 20.22], [4.39, 0.0, 20.22], [1.59, 3.94, 20.63], [3.98, 3.95, 20.63], [5.58, 5.93, 21.84], [5.57, 1.95, 21.86], [2.78, 3.94, 21.83], [2.79, 2.24, 21.82], [2.77, 5.63, 21.83], [3.98, 3.94, 23.03], [1.58, 3.93, 23.03], [4.33, 7.85, 23.48], [1.17, 0.03, 23.47], [2.76, 1.98, 24.65], [2.76, 5.88, 24.63], [5.55, 7.86, 24.66], [0.03, 6.19, 24.6], [5.49, 1.63, 24.67], [1.16, 0.0, 25.88], [4.37, 7.77, 25.9], [2.65, 0.11, 38.23], [1.72, 2.75, 38.27], [0.79, 1.44, 36.27], [3.58, 1.43, 36.28], [2.65, 0.11, 34.18], [1.72, 2.75, 34.19], [0.78, 1.43, 32.13], [3.58, 1.42, 32.11], [2.66, 0.11, 30.03], [1.71, 2.77, 30.04], [0.9, 1.52, 28.05], [3.51, 1.54, 28.03], [4.51, 2.75, 38.23], [3.58, 5.38, 38.27], [2.65, 4.07, 36.27], [5.44, 4.07, 36.28], [4.51, 2.75, 34.18], [3.58, 5.38, 34.19], [2.65, 4.07, 32.14], [5.45, 4.07, 32.13], [4.51, 2.76, 30.03], [3.59, 5.38, 30.05], [2.65, 4.08, 28.08], [5.44, 4.06, 27.97], [0.79, 5.38, 38.23], [5.45, 0.11, 38.27], [4.51, 6.7, 36.27], [1.72, 6.7, 36.28], [0.78, 5.38, 34.18], [5.45, 0.11, 34.19], [4.52, 6.71, 32.13], [1.72, 6.71, 32.11], [0.79, 5.39, 30.02], [5.45, 0.11, 29.96], [4.41, 6.64, 28.02], [1.83, 6.64, 27.99]], "largest_force_eV_per_A": 0.073}, "run_times": ["structure search with the learned potential PET-MAD and D3 (99 atoms): 349 s on 16 vCPUs (AMD EPYC).", "r²SCAN+rVV10 potentials and edges of a bulk crystal in our DFT code (9 atoms): 5 s on 16 vCPUs (AMD EPYC).", "HSE06 band edges of a bulk crystal in our DFT code (9 atoms): 10 s on 16 vCPUs (AMD EPYC).", "r²SCAN+rVV10 relaxation of a slab in our DFT code, 3 runs (36 to 99 atoms): 39 to 1,100 s each on 16 vCPUs (AMD EPYC, Intel Xeon).", "r²SCAN+rVV10 single point of a slab in our DFT code, 3 runs (36 to 99 atoms): 41 to 358 s each on 16 vCPUs (AMD EPYC, Intel Xeon)."]}